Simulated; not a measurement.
{"material": "P6₃/m Ba₄Ta₂O₉(0001) on Pmn2₁ Cu₃PSe₄(110)", "family": "junctions of semiconductors and insulators", "design": {"substrate": "Cu3PSe4", "film": "Ba4Ta2O9", "fit": 1}, "method": "One abrupt interface between two stoichiometric slabs in vacuum, at 0 K, with the film strained to the substrate. Indices are on the axes of each space group's standard setting. Each crystal was relaxed beforehand in r²SCAN+rVV10 in VASP. The learned potential PET-MAD ranked its faces and endings, and with D3 chose the arrangement, and but for magnetic metals and some other magnets set the film's thinning and inner displacements and each slab's far face, which DFT holds as they are. r²SCAN+rVV10 in our DFT code (PAW, 480 eV, dipole correction) relaxed up to 6 Å on each side of the interface, and the same atoms of each slab alone, for up to three pairs of endings. The values are those of the pair with the highest work of separation less the cost of its two cuts, which is the potential's less what the bare slabs gain in DFT. Band edges are those of the unstrained bulk crystals in HSE06, plus any spin–orbit shift from r²SCAN in VASP, lined up by the atoms' potentials in each slab's middle, and followed to the interface along any field there.", "check_against_measurements": {"summary": "The valence offsets were compared with published measurements on 103 pairs, whatever face was measured, and the conduction offsets on 40, many of them derived from measured gaps. They were 0.91 and 0.93 eV off (root mean square). Half of the valence offsets were within 0.38 eV, but 19 missed by over 1 eV, and the worst by 3.9 eV. Sorted afterwards, those with a face that is said to be made neutral by a partly filled plane, or with a warning of a field, did no better than predicting no change, and those with a gap of over 6 eV were about 1.2 eV off. The work and the dipole are unchecked. About a fifth of the library was added after this comparison: most of its magnets, ordered alloys and semimetals, every crystal of over 24 atoms, and those with Pr, Nd or a noble gas.", "properties": {"valence offset": {"bar": "missed, with a mean error in a change of 0.92 eV, against a bar of 0.35 and 1.76 for predicting no change", "least_change_taken_as_resolved": "0.95 eV"}, "conduction offset": {"bar": "missed, with a mean error in a change of 0.70 eV, against a bar of 0.35 and 1.42 for predicting no change", "least_change_taken_as_resolved": "0.95 eV"}}}, "warnings": ["Only those faces of Ba₄Ta₂O₉ that have small cells were tried, so it may have one of lower energy.", "Nothing tests how far the two crystals would react in time, or whether this interface could be grown. Other faces, endings or oxygen contents can give very different values."], "caution": "Some of these results are doubtful; see the notes after them.", "substrate": {"formula": "Cu3PSe4", "space_group": "Pmn2_1", "lattice_lengths_A": [7.638, 6.639, 6.357], "face": "(110)", "cells_in_the_ending": 1, "outer_planes_before_relaxing": "CuSe, CuSe at 0.4 Å, CuSe at 1.2 Å, PSe at 1.7 Å", "on_the_relaxed_bare_face": "each element's outermost atom lies at a depth of 0.0 Å for Se, 0.8 Å for Cu and 1.6 Å for P", "hse06_gap_eV": 1.07, "r2scan_rvv10_gap_without_spin_orbit_coupling_eV": 0.37, "spin_orbit_coupling_included": true, "bare_ionisation_energy_eV": 5.17, "bare_electron_affinity_eV": 4.1}, "film": {"formula": "Ba4Ta2O9", "space_group": "P6_3/m", "lattice_lengths_A": [6.069, 6.069, 16.417], "face": "(0001)", "cells_in_the_ending": 2, "outer_planes_before_relaxing": "Ba, O₆ at 1.8 Å, Ba₂ at 2.2 Å, Ta₂ at 2.6 Å", "on_the_relaxed_bare_face": "each element's outermost atom lies at a depth of 0.0 Å for Ba, 1.3 Å for O and 2.3 Å for Ta", "note": "The lattice lengths are the unstrained crystal's, and the bare levels the strained film's.", "hse06_gap_eV": 5.6, "r2scan_rvv10_gap_without_spin_orbit_coupling_eV": 4.56, "spin_orbit_coupling_included": true, "bare_ionisation_energy_eV": 4.32, "bare_electron_affinity_eV": -1.28}, "fit": "2 cells of Ba₄Ta₂O₉(0001) on 1 of Cu₃PSe₄(110), with [11-20] along [001], in 64.3 Å² and 170 atoms; the film is strained by +4.7% and −3.7% in the plane and −0.4% along its normal", "values": {"valence_offset_eV": -1.83, "conduction_offset_eV": 2.7, "work_of_separation_J_per_m2": 0.77, "shortest_distance_across_A": 1.97, "interface_dipole_eV": -2.67, "alignment": "straddling (type I), with the lower conduction edge in Cu₃PSe₄ and the higher valence edge in Cu₃PSe₄"}, "standard_errors": {}, "definitions": {"valence_offset_eV": "The film's valence edge less the substrate's.", "conduction_offset_eV": "The film's conduction edge less the substrate's.", "work_of_separation_J_per_m2": "The energy to part the interface into two relaxed slabs, with the film still strained.", "shortest_distance_across_A": "The shortest distance between an atom of the substrate and one of the film.", "interface_dipole_eV": "How far joining raises the film's levels against the substrate's, from where a common vacuum level puts them."}, "search": ["the learned potential PET-MAD, with D3's dispersion, relaxed 32 placings, and has a work of separation of 0.83 J/m² for this one", "Cu₃PSe₄ ends, before relaxing and in one cell of its face, in CuSe, CuSe at 0.4 Å, CuSe at 1.2 Å, PSe at 1.7 Å", "Ba₄Ta₂O₉(0001) is made neutral by a partly filled outer plane, and ends, before relaxing and in 2 cells of its face, in Ba, O₆ at 1.8 Å, Ba₂ at 2.2 Å, Ta₂ at 2.6 Å"], "other_endings": [], "bonding": "shortest distance across 1.97 Å (O–Cu, the film's atom first); contacts within 1.17 times their covalent radii and 0.7 Å of both atoms' shortest: O–Cu 3.1 per nm² at 1.97–2.03 Å, Ba–Se 4.7 per nm² at 3.26–3.73 Å, Ba–Cu 4.7 per nm² at 3.72–3.95 Å", "structure": {"cell_A": [[6.357, 0.0, 0.0], [0.0, 10.12, 0.0], [0.0, 0.0, 64.0]], "symbols": "Cu Se Se Cu Cu Se P Se Se P Se Cu Cu Se Se Cu Cu Se Se Cu Cu Se P Se Se P Se Cu Cu Se Se Cu Cu Se Se Cu Cu Se P Se Se P Se Cu Cu Se Se Cu Cu Se Se Cu Cu Se P Se Se P Se Cu Cu Se Se Cu Cu Se Se Cu Cu Se P Se Se P Se Cu Cu Se Se Cu Ba O O O O O O Ba Ba Ta Ta Ba O O O Ba O O O Ta Ta Ba Ba O O O O O O Ba Ba O O O O O O Ba Ba Ta Ta Ba O O O Ba O O O Ta Ta Ba Ba O O O O O O Ba Ba O O O O O O Ba Ba Ta Ta Ba O O O Ba O O O Ta Ta Ba Ba O O O O O O Ba", "substrate_atoms": 80, "positions_from_the_learned_potential_A": [[0.3, 2.48, 8.41], [2.45, 2.02, 7.56], [5.59, 4.55, 8.07], [3.43, 3.85, 8.62], [0.41, 8.81, 9.71], [2.48, 8.78, 8.69], [3.22, 0.7, 9.19], [5.5, 0.53, 8.96], [2.25, 5.24, 10.04], [6.35, 5.1, 10.08], [5.47, 7.13, 10.59], [3.09, 7.41, 10.48], [0.09, 1.41, 10.99], [2.48, 1.42, 11.23], [5.63, 3.62, 11.63], [3.23, 3.7, 11.6], [0.02, 8.0, 12.63], [2.4, 7.93, 12.65], [5.63, 0.13, 12.97], [3.27, 0.0, 12.99], [0.09, 4.43, 13.72], [2.46, 4.43, 13.85], [3.2, 6.55, 14.24], [5.47, 6.52, 14.28], [2.29, 0.85, 14.98], [0.02, 0.82, 15.01], [5.63, 2.94, 15.41], [3.27, 2.94, 15.54], [0.09, 7.36, 16.27], [2.46, 7.23, 16.28], [5.58, 9.56, 16.6], [3.18, 9.52, 16.65], [0.0, 3.61, 17.62], [2.4, 3.57, 17.66], [5.63, 5.9, 17.98], [3.27, 5.77, 18.0], [0.09, 0.07, 18.73], [2.46, 0.08, 18.86], [3.2, 2.19, 19.25], [5.47, 2.16, 19.29], [2.29, 6.61, 19.99], [0.02, 6.58, 20.02], [5.63, 8.7, 20.42], [3.27, 8.7, 20.55], [0.09, 3.01, 21.28], [2.46, 2.88, 21.3], [5.58, 5.2, 21.61], [3.18, 5.16, 21.66], [0.0, 9.38, 22.63], [2.4, 9.34, 22.67], [5.63, 1.54, 22.99], [3.27, 1.41, 23.01], [0.09, 5.84, 23.74], [2.46, 5.84, 23.87], [3.2, 7.96, 24.26], [5.47, 7.93, 24.3], [2.29, 2.26, 25.0], [0.02, 2.23, 25.03], [5.63, 4.34, 25.43], [3.27, 4.35, 25.56], [0.09, 8.77, 26.29], [2.46, 8.64, 26.31], [5.55, 0.82, 26.57], [3.16, 0.77, 26.67], [0.08, 5.01, 27.66], [2.47, 5.13, 27.68], [5.63, 7.27, 27.96], [3.25, 7.38, 28.25], [6.33, 1.47, 28.68], [2.32, 1.66, 28.75], [3.21, 3.72, 29.26], [5.49, 3.57, 29.35], [2.22, 7.99, 30.36], [6.33, 7.99, 29.97], [5.48, 10.04, 30.25], [3.29, 9.83, 29.52], [0.31, 4.9, 30.85], [2.56, 4.42, 31.25], [5.7, 6.81, 31.76], [3.54, 6.86, 32.7], [4.25, 6.59, 56.44], [2.75, 5.35, 55.01], [6.26, 6.22, 55.11], [0.54, 3.41, 54.93], [5.71, 0.4, 54.94], [2.84, 0.97, 54.85], [3.7, 8.32, 54.97], [1.01, 8.55, 54.49], [4.28, 3.15, 54.59], [1.05, 4.98, 54.14], [4.13, 9.99, 54.11], [4.11, 6.66, 52.53], [5.91, 4.52, 52.67], [1.33, 6.49, 52.63], [2.18, 3.98, 52.65], [0.97, 1.63, 52.8], [2.69, 9.47, 52.6], [4.47, 1.39, 52.61], [5.34, 8.99, 52.62], [0.99, 4.96, 51.14], [4.17, 10.02, 51.14], [1.04, 8.36, 50.69], [4.22, 3.3, 50.69], [0.51, 3.34, 50.32], [2.63, 5.39, 50.27], [6.09, 6.09, 50.29], [3.69, 8.4, 50.32], [5.81, 0.33, 50.27], [2.91, 1.03, 50.29], [4.19, 6.64, 48.54], [1.01, 1.58, 48.54], [1.51, 9.94, 46.76], [5.74, 7.89, 46.81], [2.28, 7.18, 46.8], [4.69, 4.88, 46.76], [2.57, 2.83, 46.81], [5.46, 2.12, 46.8], [0.98, 4.92, 46.39], [4.16, 9.98, 46.39], [1.02, 8.32, 45.94], [4.2, 3.26, 45.94], [4.23, 6.61, 44.45], [2.5, 8.81, 44.45], [0.71, 6.81, 44.45], [6.2, 9.31, 44.45], [1.05, 1.55, 44.45], [5.68, 3.75, 44.45], [3.89, 1.75, 44.45], [3.03, 4.25, 44.45], [1.03, 8.32, 42.97], [4.2, 3.26, 42.97], [0.98, 4.92, 42.52], [4.16, 9.98, 42.52], [5.75, 7.9, 42.09], [2.28, 7.18, 42.11], [1.51, 9.94, 42.15], [2.57, 2.84, 42.09], [5.46, 2.12, 42.11], [4.69, 4.88, 42.15], [4.19, 6.64, 40.37], [1.01, 1.58, 40.37], [2.63, 5.39, 38.63], [6.09, 6.09, 38.61], [0.51, 3.34, 38.59], [5.81, 0.33, 38.63], [2.91, 1.03, 38.61], [3.69, 8.4, 38.59], [1.04, 8.36, 38.21], [4.22, 3.3, 38.21], [0.99, 4.96, 37.77], [4.17, 10.02, 37.75], [4.09, 6.7, 36.25], [5.9, 4.36, 36.33], [1.26, 6.48, 36.32], [2.19, 4.01, 36.22], [0.92, 1.63, 36.26], [2.7, 9.55, 36.25], [4.47, 1.42, 36.27], [5.32, 9.04, 36.25], [0.91, 4.97, 34.82], [4.15, 10.07, 34.75], [0.94, 8.31, 34.34], [4.19, 3.48, 34.31], [0.53, 3.34, 33.92], [2.4, 5.7, 33.85], [5.81, 6.0, 34.23], [3.65, 8.44, 33.93], [5.81, 0.4, 33.93], [2.93, 1.15, 33.91], [1.1, 1.56, 32.23]], "relaxed_positions_A": [[0.3, 2.48, 8.41], [2.45, 2.02, 7.56], [5.59, 4.55, 8.07], [3.43, 3.85, 8.62], [0.41, 8.81, 9.71], [2.48, 8.78, 8.69], [3.22, 0.7, 9.19], [5.5, 0.53, 8.96], [2.25, 5.24, 10.04], [6.35, 5.1, 10.08], [5.47, 7.13, 10.59], [3.09, 7.41, 10.48], [0.09, 1.41, 10.99], [2.48, 1.42, 11.23], [5.63, 3.62, 11.63], [3.23, 3.7, 11.6], [0.02, 8.0, 12.63], [2.4, 7.93, 12.65], [5.63, 0.13, 12.97], [3.27, 0.0, 12.99], [0.09, 4.43, 13.72], [2.46, 4.43, 13.85], [3.2, 6.55, 14.24], [5.47, 6.52, 14.28], [2.29, 0.85, 14.98], [0.02, 0.82, 15.01], [5.63, 2.94, 15.41], [3.27, 2.94, 15.54], [0.09, 7.36, 16.27], [2.46, 7.23, 16.28], [5.58, 9.56, 16.6], [3.18, 9.52, 16.65], [0.0, 3.61, 17.62], [2.4, 3.57, 17.66], [5.63, 5.9, 17.98], [3.27, 5.77, 18.0], [0.09, 0.07, 18.73], [2.46, 0.08, 18.86], [3.2, 2.19, 19.25], [5.47, 2.16, 19.29], [2.29, 6.61, 19.99], [0.02, 6.58, 20.02], [5.63, 8.7, 20.42], [3.27, 8.7, 20.55], [0.09, 3.01, 21.28], [2.46, 2.88, 21.3], [5.58, 5.2, 21.61], [3.18, 5.16, 21.66], [0.0, 9.38, 22.63], [2.4, 9.34, 22.67], [5.63, 1.54, 22.99], [3.27, 1.41, 23.01], [0.09, 5.84, 23.74], [2.46, 5.84, 23.87], [3.2, 7.96, 24.26], [5.47, 7.93, 24.3], [2.29, 2.26, 25.0], [0.02, 2.23, 25.03], [5.63, 4.34, 25.43], [3.27, 4.35, 25.56], [0.09, 8.77, 26.29], [2.46, 8.64, 26.31], [5.55, 0.82, 26.57], [3.16, 0.78, 26.65], [0.08, 4.98, 27.66], [2.47, 5.12, 27.67], [5.63, 7.26, 27.94], [3.26, 7.37, 28.23], [6.32, 1.49, 28.67], [2.32, 1.62, 28.74], [3.2, 3.72, 29.27], [5.5, 3.58, 29.38], [2.24, 7.97, 30.33], [6.33, 7.99, 29.97], [5.5, 10.05, 30.25], [3.3, 9.84, 29.55], [0.33, 4.93, 30.86], [2.59, 4.47, 31.25], [5.71, 6.83, 31.78], [3.57, 6.79, 32.76], [4.25, 6.6, 56.46], [2.75, 5.36, 55.02], [6.26, 6.23, 55.13], [0.54, 3.42, 54.95], [5.71, 0.41, 54.96], [2.84, 0.98, 54.86], [3.7, 8.33, 54.98], [1.01, 8.56, 54.5], [4.28, 3.16, 54.61], [1.05, 4.99, 54.16], [4.13, 10.0, 54.12], [4.11, 6.67, 52.55], [5.91, 4.53, 52.69], [1.33, 6.5, 52.64], [2.18, 3.99, 52.66], [0.97, 1.64, 52.81], [2.69, 9.48, 52.61], [4.47, 1.4, 52.63], [5.34, 9.0, 52.63], [0.99, 4.97, 51.16], [4.17, 10.03, 51.16], [1.04, 8.37, 50.71], [4.22, 3.31, 50.71], [0.51, 3.35, 50.33], [2.63, 5.4, 50.28], [6.09, 6.1, 50.31], [3.69, 8.41, 50.33], [5.81, 0.34, 50.28], [2.91, 1.04, 50.31], [4.19, 6.65, 48.55], [1.01, 1.59, 48.55], [1.51, 9.94, 46.77], [5.74, 7.9, 46.83], [2.28, 7.19, 46.81], [4.69, 4.88, 46.77], [2.57, 2.84, 46.83], [5.46, 2.13, 46.81], [0.98, 4.93, 46.41], [4.16, 9.99, 46.41], [1.02, 8.33, 45.96], [4.2, 3.27, 45.96], [4.23, 6.62, 44.47], [2.5, 8.82, 44.47], [0.71, 6.82, 44.47], [6.2, 9.32, 44.47], [1.05, 1.56, 44.47], [5.68, 3.76, 44.47], [3.89, 1.76, 44.47], [3.03, 4.26, 44.47], [1.03, 8.33, 42.98], [4.21, 3.27, 42.98], [0.98, 4.93, 42.53], [4.16, 9.99, 42.53], [5.75, 7.91, 42.1], [2.28, 7.19, 42.13], [1.51, 9.95, 42.17], [2.57, 2.85, 42.1], [5.46, 2.13, 42.13], [4.69, 4.89, 42.17], [4.19, 6.65, 40.38], [1.01, 1.59, 40.38], [2.63, 5.4, 38.65], [6.09, 6.1, 38.63], [0.51, 3.35, 38.6], [5.81, 0.34, 38.65], [2.91, 1.04, 38.63], [3.69, 8.41, 38.6], [1.04, 8.37, 38.23], [4.22, 3.31, 38.23], [0.99, 4.97, 37.79], [4.17, 10.03, 37.77], [4.1, 6.7, 36.29], [5.89, 4.39, 36.34], [1.26, 6.48, 36.34], [2.17, 4.01, 36.24], [0.92, 1.62, 36.29], [2.7, 9.55, 36.27], [4.47, 1.43, 36.29], [5.33, 9.04, 36.27], [0.91, 4.97, 34.84], [4.16, 10.06, 34.77], [0.97, 8.32, 34.37], [4.18, 3.47, 34.35], [0.53, 3.35, 33.93], [2.43, 5.67, 33.9], [5.83, 6.03, 34.24], [3.67, 8.44, 33.94], [5.82, 0.41, 33.96], [2.93, 1.14, 33.94], [1.11, 1.57, 32.27]], "largest_force_eV_per_A": 0.073}, "notes_on_the_results": {"warnings": ["Ba₄Ta₂O₉'s bare levels, and so the dipole, are those of its partly filled plane, and may be far from a real surface's. So may the line-up, where the crystals hardly bond."]}, "run_times": ["structure search with the learned potential PET-MAD and D3 (170 atoms): 490 s on 16 vCPUs (AMD EPYC).", "r²SCAN+rVV10 potentials and edges of a bulk crystal in our DFT code, 2 runs (16 to 30 atoms): 9 s each on 16 vCPUs (AMD EPYC).", "HSE06 band edges of a bulk crystal in our DFT code (16 atoms): 11 s on 16 vCPUs (AMD EPYC).", "HSE06 band edges of a bulk crystal in our DFT code (30 atoms): 21 s on 60 vCPUs (AMD EPYC).", "r²SCAN+rVV10 relaxation of a slab in our DFT code, 3 runs (80 to 170 atoms): 143 to 1,767 s each on 16 vCPUs (Intel Xeon).", "r²SCAN+rVV10 single point of a slab in our DFT code, 3 runs (80 to 170 atoms): 41 to 536 s each on 16 vCPUs (AMD EPYC)."]}